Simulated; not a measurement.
{"series": "Selective deposition: Hf(MeCp)₂Me(OMe) [methoxo(methyl)bis(methylcyclopentadienyl)hafnium] on a layer of hexyne [3-hexyne] on each surface", "what_changes": "the surface", "about": "These values are gathered from the members' own records, and the series may have further members that aren't given here. A pair of members is compared in the methods that have both. The methods disagree on it if two put it in opposite orders, each by more than any stated margin, and it's otherwise too close to tell if one is within that margin. Signs are counted likewise. A percentage is null where the mean size is within the margin. Agreement between methods doesn't show that they're right.", "quantities": [{"quantity": "the whole precursor's adsorption energy on the full layer, in eV", "methods_and_checks": ["Plane-wave PAW DFT on slabs in the DFT code. Learned potentials proposed the structures, r²SCAN+rVV10 converged them, and any other method is a single point on those. Energies have no zero-point terms. Each member has the fastest of its searched reactions, by transition-state theory at 250 °C and 10 Pa, so the sort can change along the series. A product can fall back until its by-product leaves, or until a further step uses it up, which is assumed to take a second. An H atom that splits off an arriving molecule on a metal is assumed not to return. The layer is one packing in a small periodic cell, on an ideal slab, and a missing molecule repeats in every cell. A real layer has a range of gaps, and boundaries and dirt, and can spread aside to make room. A co-reactant can also change it, as by hydrolysing a silane's remaining ligands. So these numbers don't say whether a real film grows. No barrier in a layer has been checked against a measurement. Forty cases on layers were searched again, from another seed and with twice the effort. In r²SCAN+rVV10, 76 bound states moved by 0.06 eV on average (5% of the binding), and three were lower by 0.2 to 0.9 eV. 126 reactions' tops moved by 0.15 eV (13% of their mean distance from the gas's level): 12 were lower by 0.2 to 1.3 eV, and 14 higher by 0.2 to 1.0. So the fastest rate at 250 °C moved over a hundredfold on 17 of 75 faces. Both searches share their potentials and their rules for sites, and can miss the same path. These are calculated steps on ideal slabs, and no forecast of whether or where a film grows, even where the methods agree. A rule that we built on such steps called 22 of 50 published cases of selective deposition rightly (44%), where always saying “no selectivity” gets 25."], "members": [{"member": "bare Ru(0001)", "r²SCAN+rVV10": -0.73, "rev-vdW-DF2": -0.64, "optB88-vdW": -0.93}, {"member": "bare W(110)", "r²SCAN+rVV10": -0.74, "rev-vdW-DF2": -0.63, "optB88-vdW": -0.92}]}, {"quantity": "the energy of the fastest reaction's top on the full layer, from the reactants, in eV", "methods_and_checks": ["Plane-wave PAW DFT on slabs in the DFT code. Learned potentials proposed the structures, r²SCAN+rVV10 converged them, and any other method is a single point on those. Energies have no zero-point terms. Each member has the fastest of its searched reactions, by transition-state theory at 250 °C and 10 Pa, so the sort can change along the series. A product can fall back until its by-product leaves, or until a further step uses it up, which is assumed to take a second. An H atom that splits off an arriving molecule on a metal is assumed not to return. The layer is one packing in a small periodic cell, on an ideal slab, and a missing molecule repeats in every cell. A real layer has a range of gaps, and boundaries and dirt, and can spread aside to make room. A co-reactant can also change it, as by hydrolysing a silane's remaining ligands. So these numbers don't say whether a real film grows. No barrier in a layer has been checked against a measurement. Forty cases on layers were searched again, from another seed and with twice the effort. In r²SCAN+rVV10, 76 bound states moved by 0.06 eV on average (5% of the binding), and three were lower by 0.2 to 0.9 eV. 126 reactions' tops moved by 0.15 eV (13% of their mean distance from the gas's level): 12 were lower by 0.2 to 1.3 eV, and 14 higher by 0.2 to 1.0. So the fastest rate at 250 °C moved over a hundredfold on 17 of 75 faces. Both searches share their potentials and their rules for sites, and can miss the same path. These are calculated steps on ideal slabs, and no forecast of whether or where a film grows, even where the methods agree. A rule that we built on such steps called 22 of 50 published cases of selective deposition rightly (44%), where always saying “no selectivity” gets 25."], "members": [{"member": "bare Ru(0001)", "note": "Hf(MeCp)₂Me(OMe) → C₁₄H₁₉HfO* + H*, by C–H scission. Its product has a HfC₁₄H₁₉O with no bond to the face or the layer. Whether that would stay wasn't calculated.", "r²SCAN+rVV10": 1.33, "rev-vdW-DF2": 1.58, "optB88-vdW": 1.33}, {"member": "bare W(110)", "note": "Hf(MeCp)₂Me(OMe) → C₁₄H₁₉HfO* + H*, by C–H scission. Its product has a HfC₁₄H₁₉O with no bond to the face or the layer. Whether that would stay wasn't calculated.", "r²SCAN+rVV10": 1.27, "rev-vdW-DF2": 1.43, "optB88-vdW": 1.16}]}, {"quantity": "the whole precursor's adsorption energy on the layer with one molecule missing, in eV", "methods_and_checks": ["Plane-wave PAW DFT on slabs in the DFT code. Learned potentials proposed the structures, r²SCAN+rVV10 converged them, and any other method is a single point on those. Energies have no zero-point terms. Each member has the fastest of its searched reactions, by transition-state theory at 250 °C and 10 Pa, so the sort can change along the series. A product can fall back until its by-product leaves, or until a further step uses it up, which is assumed to take a second. An H atom that splits off an arriving molecule on a metal is assumed not to return. The layer is one packing in a small periodic cell, on an ideal slab, and a missing molecule repeats in every cell. A real layer has a range of gaps, and boundaries and dirt, and can spread aside to make room. A co-reactant can also change it, as by hydrolysing a silane's remaining ligands. So these numbers don't say whether a real film grows. No barrier in a layer has been checked against a measurement. Forty cases on layers were searched again, from another seed and with twice the effort. In r²SCAN+rVV10, 76 bound states moved by 0.06 eV on average (5% of the binding), and three were lower by 0.2 to 0.9 eV. 126 reactions' tops moved by 0.15 eV (13% of their mean distance from the gas's level): 12 were lower by 0.2 to 1.3 eV, and 14 higher by 0.2 to 1.0. So the fastest rate at 250 °C moved over a hundredfold on 17 of 75 faces. Both searches share their potentials and their rules for sites, and can miss the same path. These are calculated steps on ideal slabs, and no forecast of whether or where a film grows, even where the methods agree. A rule that we built on such steps called 22 of 50 published cases of selective deposition rightly (44%), where always saying “no selectivity” gets 25."], "members": [{"member": "bare Ru(0001)", "r²SCAN+rVV10": -0.7, "rev-vdW-DF2": -0.51, "optB88-vdW": -0.81}, {"member": "bare W(110)", "r²SCAN+rVV10": -0.97, "rev-vdW-DF2": -0.83, "optB88-vdW": -1.16}]}, {"quantity": "the energy of the fastest reaction's top on the layer with one molecule missing, from the reactants, in eV", "methods_and_checks": ["Plane-wave PAW DFT on slabs in the DFT code. Learned potentials proposed the structures, r²SCAN+rVV10 converged them, and any other method is a single point on those. Energies have no zero-point terms. Each member has the fastest of its searched reactions, by transition-state theory at 250 °C and 10 Pa, so the sort can change along the series. A product can fall back until its by-product leaves, or until a further step uses it up, which is assumed to take a second. An H atom that splits off an arriving molecule on a metal is assumed not to return. The layer is one packing in a small periodic cell, on an ideal slab, and a missing molecule repeats in every cell. A real layer has a range of gaps, and boundaries and dirt, and can spread aside to make room. A co-reactant can also change it, as by hydrolysing a silane's remaining ligands. So these numbers don't say whether a real film grows. No barrier in a layer has been checked against a measurement. Forty cases on layers were searched again, from another seed and with twice the effort. In r²SCAN+rVV10, 76 bound states moved by 0.06 eV on average (5% of the binding), and three were lower by 0.2 to 0.9 eV. 126 reactions' tops moved by 0.15 eV (13% of their mean distance from the gas's level): 12 were lower by 0.2 to 1.3 eV, and 14 higher by 0.2 to 1.0. So the fastest rate at 250 °C moved over a hundredfold on 17 of 75 faces. Both searches share their potentials and their rules for sites, and can miss the same path. These are calculated steps on ideal slabs, and no forecast of whether or where a film grows, even where the methods agree. A rule that we built on such steps called 22 of 50 published cases of selective deposition rightly (44%), where always saying “no selectivity” gets 25."], "members": [{"member": "bare Ru(0001)", "note": "Hf(MeCp)₂Me(OMe) → C₁₄H₁₉HfO* + H*, by C–H scission.", "r²SCAN+rVV10": 0.23, "rev-vdW-DF2": 0.5, "optB88-vdW": 0.29}, {"member": "bare W(110)", "note": "Hf(MeCp)₂Me(OMe) → C₁₄H₁₉HfO* + H*, by C–H scission.", "r²SCAN+rVV10": 0.14, "rev-vdW-DF2": 0.35, "optB88-vdW": 0.13}]}]}